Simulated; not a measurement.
{"series": "On α-AlF₃(01-12) at its fivefold site, one Al atom takes one CH₃CN after another", "what_changes": "their number", "about": "These values are gathered from the members' own records, and the series may have further members that aren't given here. A pair of members is compared in the methods that have both. The methods disagree on it if two put it in opposite orders, each by more than any stated margin, and it's otherwise too close to tell if one is within that margin. Signs are counted likewise. A percentage is null where the mean size is within the margin. Agreement between methods doesn't show that they're right.", "quantities": [{"quantity": "the energy of the whole removal from this site, in eV", "methods_and_checks": ["A model of a step in thermal atomic layer etching. Materials and reagents are varied systematically, so this pair needn't be a known or workable etch. Each value is the energy of its equation's right side less the left, so a large positive one is a very unfavourable step. What isn't in square brackets is a gas. Each gas is the one written molecule, though some would condense or form dimers, as those of Al and Ga do strongly. Plane-wave PAW DFT, with no zero-point terms. Learned potentials proposed the structures, r²SCAN+rVV10 converged them, and any other method is a single point on those. RPBE has no dispersion term, so can put a state that dispersion binds, as it does a large adsorbed molecule, far too high. This sort of step hasn't been checked against measurements on surfaces. With two or more ligands on the atom, one search alone can miss a far lower form. "], "members": [{"member": "1", "note": "[surface] + CH₃CN → [vacancy] + AlF₃(CH₃CN). In r²SCAN+rVV10 the vacancy can heal by 0.7 eV.", "r²SCAN+rVV10": 4.2, "HSE06-D3(BJ)": 3.8, "rev-vdW-DF2": 3.41, "RPBE": 2.09, "ωB97M-V": 4.06}, {"member": "2", "note": "[surface] + 2 CH₃CN → [vacancy] + AlF₃(CH₃CN)₂. In r²SCAN+rVV10 the vacancy can heal by 0.7 eV.", "r²SCAN+rVV10": 3.73, "HSE06-D3(BJ)": 3.39, "rev-vdW-DF2": 3.03, "RPBE": 1.92, "ωB97M-V": 3.64}], "agreement": {"margin": 0.03, "all methods but RPBE": {"on_each_member's_sign": {"agree": 2, "disagree": 0}, "on_each_pair's_order": {"agree": 1, "disagree": 0}}, "all methods": {"on_each_member's_sign": {"agree": 2, "disagree": 0}, "on_each_pair's_order": {"agree": 1, "disagree": 0}}, "HSE06-D3(BJ) against r²SCAN+rVV10": {"on_each_member's_sign": {"agree": 2, "disagree": 0}, "on_each_pair's_order": {"agree": 1, "disagree": 0}, "mean_difference": -0.37, "mean_absolute_difference_as_percent_of_the_mean_size": 9.3, "mean_absolute_difference_in_changes_between_members_as_percent_of_their_mean_size": 12.8}, "rev-vdW-DF2 against r²SCAN+rVV10": {"on_each_member's_sign": {"agree": 2, "disagree": 0}, "on_each_pair's_order": {"agree": 1, "disagree": 0}, "mean_difference": -0.745, "mean_absolute_difference_as_percent_of_the_mean_size": 18.8, "mean_absolute_difference_in_changes_between_members_as_percent_of_their_mean_size": 19.1}, "ωB97M-V against r²SCAN+rVV10": {"on_each_member's_sign": {"agree": 2, "disagree": 0}, "on_each_pair's_order": {"agree": 1, "disagree": 0}, "mean_difference": -0.115, "mean_absolute_difference_as_percent_of_the_mean_size": 2.9, "mean_absolute_difference_in_changes_between_members_as_percent_of_their_mean_size": 10.6}, "RPBE against r²SCAN+rVV10": {"on_each_member's_sign": {"agree": 2, "disagree": 0}, "on_each_pair's_order": {"agree": 1, "disagree": 0}, "mean_difference": -1.96, "mean_absolute_difference_as_percent_of_the_mean_size": 49.4, "mean_absolute_difference_in_changes_between_members_as_percent_of_their_mean_size": 63.8}}}, {"quantity": "the energy of the whole removal from the bulk crystal, in eV", "methods_and_checks": ["A model of a step in thermal atomic layer etching. Materials and reagents are varied systematically, so this pair needn't be a known or workable etch. Each value is the energy of its equation's right side less the left, so a large positive one is a very unfavourable step. What isn't in square brackets is a gas. Each gas is the one written molecule, though some would condense or form dimers, as those of Al and Ga do strongly. Plane-wave PAW DFT, with no zero-point terms. Learned potentials proposed the structures, r²SCAN+rVV10 converged them, and any other method is a single point on those. RPBE has no dispersion term, so can put a state that dispersion binds, as it does a large adsorbed molecule, far too high. This sort of step hasn't been checked against measurements on surfaces. With two or more ligands on the atom, one search alone can miss a far lower form. "], "members": [{"member": "1", "note": "[Al's share of the crystal] + CH₃CN → AlF₃(CH₃CN).", "r²SCAN+rVV10": 1.93, "HSE06-D3(BJ)": 1.7, "rev-vdW-DF2": 1.48, "RPBE": 0.67, "ωB97M-V": 1.85}, {"member": "2", "note": "[Al's share of the crystal] + 2 CH₃CN → AlF₃(CH₃CN)₂.", "r²SCAN+rVV10": 1.47, "HSE06-D3(BJ)": 1.3, "rev-vdW-DF2": 1.1, "RPBE": 0.49, "ωB97M-V": 1.43}], "agreement": {"margin": 0.03, "all methods but RPBE": {"on_each_member's_sign": {"agree": 2, "disagree": 0}, "on_each_pair's_order": {"agree": 1, "disagree": 0}}, "all methods": {"on_each_member's_sign": {"agree": 2, "disagree": 0}, "on_each_pair's_order": {"agree": 1, "disagree": 0}}, "HSE06-D3(BJ) against r²SCAN+rVV10": {"on_each_member's_sign": {"agree": 2, "disagree": 0}, "on_each_pair's_order": {"agree": 1, "disagree": 0}, "mean_difference": -0.2, "mean_absolute_difference_as_percent_of_the_mean_size": 11.8, "mean_absolute_difference_in_changes_between_members_as_percent_of_their_mean_size": 13.0}, "rev-vdW-DF2 against r²SCAN+rVV10": {"on_each_member's_sign": {"agree": 2, "disagree": 0}, "on_each_pair's_order": {"agree": 1, "disagree": 0}, "mean_difference": -0.41, "mean_absolute_difference_as_percent_of_the_mean_size": 24.1, "mean_absolute_difference_in_changes_between_members_as_percent_of_their_mean_size": 17.4}, "ωB97M-V against r²SCAN+rVV10": {"on_each_member's_sign": {"agree": 2, "disagree": 0}, "on_each_pair's_order": {"agree": 1, "disagree": 0}, "mean_difference": -0.06, "mean_absolute_difference_as_percent_of_the_mean_size": 3.5, "mean_absolute_difference_in_changes_between_members_as_percent_of_their_mean_size": 8.7}, "RPBE against r²SCAN+rVV10": {"on_each_member's_sign": {"agree": 2, "disagree": 0}, "on_each_pair's_order": {"agree": 1, "disagree": 0}, "mean_difference": -1.12, "mean_absolute_difference_as_percent_of_the_mean_size": 65.9, "mean_absolute_difference_in_changes_between_members_as_percent_of_their_mean_size": 60.9}}}]}